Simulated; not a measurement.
{"property": "how strain changes a point defect's energies", "host": "β-Si3N4", "formula": "Si3N4", "defect": "P on a site of Si paired with a vacancy of Si", "symbol": "P_Si–v_Si", "method": "Plane-wave PAW DFT, in a supercell of 168 sites with one k-point away from Γ, Gaussian smearing of 0.01 eV and no symmetry, at 0 K and without vibrations, dispersion or spin–orbit coupling. Each charge starts from its own lowest site, structure and spin, which a search of many sites, rebonded shapes and random moves had found in r²SCAN and HSE06, without strain and with an older build. HSE06 relaxed the atoms to 0.005 eV/Å without strain, and to 0.01 at each strain of the series. DD-r²SCAN and r²SCAN each moved the atoms again, without strain. Each method has its own lattice and elastic constants, and its cutoff's middle is 510 eV in HSE06, 570 eV in DD-r²SCAN and 570 eV in r²SCAN. DD-r²SCAN is a dielectric-dependent global hybrid on r²SCAN, whose 24.8% of exact exchange is the inverse of r²SCAN's optical permittivity. Each relaxed cell was searched for lower electronic states. A strained one starts from the unstrained structure and magnetic order, so another form may come lower under strain. Dipoles come from the stress less the perfect supercell's, averaged over the defect's own symmetry. Charged formation energies have Kumagai and Oba's correction, with r²SCAN's static permittivity and its slope in the strain. Their dipoles take the band edge's own slope, in place of the program's estimated offset.", "known_error": "Against measurements, and as a share of their mean size, HSE06 missed the volumes of 12 dopants in Si, Ge, GaAs and diamond by 20% on average, the pressure shifts of 16 levels in Si, Ge, GaAs and InP by 19%, and the traceless dipoles of 6 defects in Si and diamond by 26%, with every clear sign right. Most of those levels' shifts are largely the band's own. No other host was checked, and so no oxide or nitride.", "definitions": "Strain and stress are positive in tension. The conventional cell's a lies along x and its b in the plane of x and y, and tensors are listed as xx, yy, zz, yz, xz and xy. The elastic dipole is minus the formation energy's slope in the strain, with the atoms' chemical potentials fixed. The relaxation volume is that energy's slope in the pressure, where 1 Å³ is 6.24 meV/GPa. It's the crystal's change of volume at a fixed number of sites. An atom's listed neighbours are only its nearest, and may leave out bonds that are over about a tenth longer. So these volumes and the series leave out the new site that a vacancy's atom may take elsewhere, which its formation volume and enthalpy would include. A charged defect's values depend on where its electrons go, and have the Fermi level tied to the valence band's top unless they name the conduction band. Where a strain splits either edge, dipoles and slopes take its mean, while the series takes the highest valence state and the lowest conduction one. Under biaxial strain the crystal is a film on the named plane with a free face, and under uniaxial stress a bar along the named direction with free sides, both by linear elasticity. Slopes are for the printed orientation under each equivalent plane or direction. The series takes at each sign the one that lowers the energy most, as if the defect could turn. The values hold only for the printed form and its copies under the host's symmetry. Any form on an unlike site or along an unlike bond wasn't strained, though it can lie close in energy and have slopes of the other sign.", "notes": ["By the search it can also take the charge -5, -2, -1, 0 and +1, at which it wasn't strained."], "host_crystal": {"space_group": "P6_3/m", "a_b_c_Å": {"HSE06": [7.598, 7.598, 2.903], "DD-r²SCAN": [7.566, 7.566, 2.892], "r²SCAN": [7.605, 7.605, 2.906]}, "volume_per_atom_Å3": {"HSE06": 10.36, "DD-r²SCAN": 10.24, "r²SCAN": 10.4}, "bulk_modulus_GPa": {"HSE06": 257, "DD-r²SCAN": 269, "r²SCAN": 254}, "elastic_constants_in_HSE06_GPa": {"C11": 439, "C12": 199, "C13": 116, "C33": 571, "C44": 109, "C66": 120}, "band_gap_eV": {"HSE06": 5.78, "DD-r²SCAN": 7.01, "r²SCAN": 4.99}, "gap_under_pressure_meV_per_GPa": {"HSE06": 13.8, "DD-r²SCAN": 14.1, "r²SCAN": 14.4}, "dipole_to_add_per_unit_charge_for_the_conduction_band_in_HSE06_eV": [-4.3, -4.3, 21.1, 0.0, 0.0, 0.0]}, "states": [{"charge": -3, "net_spin_μB": 0, "structure_in_HSE06": {"point_group_within_0.1_Å": "m", "in_words": "One P lies between the sites, with 1 N at 1.50 Å and 3 N at 1.71 to 1.72 Å. A site of Si, which in the perfect crystal has 4 neighbours at a mean 1.73 Å, is empty, with 4 N at 1.79 to 1.90 Å from its middle. A site of Si, which in the perfect crystal has 4 neighbours at a mean 1.73 Å, is empty, with 4 N at 1.67 to 1.83 Å from its middle. The host's other largest moves are N by 0.40 Å.", "nearest_atoms_Å": ["P 0.51 0.08 0.00", "N -0.91 0.55 0.00", "N 0.68 -1.63 0.00", "N 1.42 0.50 1.40", "N 1.42 0.49 -1.40", "N 0.52 2.98 0.00", "N -2.06 -1.74 1.59", "N -2.06 -1.74 -1.59"]}, "Bader_charges_and_volumes_in_HSE06": "P +3.58 e and 3.5 Å³; the perfect host's N -2.39 e and 15.7 Å³; the perfect host's Si +3.19 e and 3.2 Å³", "elastic_dipole_eV": {"HSE06": [5.5, 4.3, 5.9, 0.0, 0.0, 9.5], "DD-r²SCAN": [5.5, 4.4, 5.8, 0.0, 0.0, 9.9], "r²SCAN": [5.7, 4.7, 5.7, 0.0, 0.0, 9.5]}, "relaxation_volume_Å3": {"HSE06": 3.3, "DD-r²SCAN": 3.1, "r²SCAN": 3.4}, "relaxation_volume_with_the_Fermi_level_at_the_conduction_band_Å3": {"HSE06": -3.4, "DD-r²SCAN": -3.6, "r²SCAN": -3.6}, "slopes_of_the_formation_energy": {"meV_per_%_of_biaxial_strain": {"(0 0 1)": {"HSE06": -74, "DD-r²SCAN": -76, "r²SCAN": -80}}, "meV_per_%_of_strain_under_uniaxial_stress": {"[1 0 0]": {"HSE06": -30, "DD-r²SCAN": -30, "r²SCAN": -30}, "[1 1 0]": {"HSE06": -134, "DD-r²SCAN": -141, "r²SCAN": -136}, "[0 1 0]": {"HSE06": 100, "DD-r²SCAN": 105, "r²SCAN": 97}}}}], "agreement_of_the_methods": "Each of the defect's volumes and slopes has 3 methods. Of the 6 that aren't close to zero, they agree on every sign, and their range is a median 7% of the largest size.", "series_in_HSE06": {"hydrostatic_pressure": {"volume_change_%": [-1.5, 0.0, 1.5], "pressure_GPa": [3.96, 0.0, -3.74], "band_gap_eV": [5.837, 5.784, 5.731], "charge_-3": {"change_in_formation_energy_meV": [69, 0, -92], "mean_distance_from_P_to_its_1_nearest_N_Å": [1.495, 1.499, 1.503], "mean_distance_from_an_empty_site_of_Si_to_its_neighbours_Å": [1.784, 1.802, 1.821]}}, "biaxial_strain_on_(0 0 1)": {"strain_%": [-2.0, -1.0, 0.0, 1.0, 2.0], "stress_GPa": [-12.24, -6.02, 0.0, 5.8, 11.34], "volume_change_per_unit_strain": 1.59, "band_gap_eV": [5.433, 5.61, 5.784, 5.918, 5.763], "rise_of_the_valence_top_beyond_its_mean_slope_meV": [2, 1, 0, 1, 4], "charge_-3": {"change_in_formation_energy_meV": [47, 52, 0, -106, -270], "mean_distance_from_P_to_its_1_nearest_N_Å": [1.487, 1.493, 1.499, 1.505, 1.512], "mean_distance_from_an_empty_site_of_Si_to_its_neighbours_Å": [1.766, 1.784, 1.802, 1.821, 1.84]}}, "uniaxial_stress_along_[1 0 0]_unless_another_is_named": {"strain_%": [-1.0, 0.0, 1.0], "stress_GPa": [-3.38, 0.0, 3.43], "volume_change_per_unit_strain": 0.46, "band_gap_eV": [5.732, 5.784, 5.831], "charge_-3": {"direction": ["[0 1 0]", null, "[1 1 0]"], "change_in_formation_energy_meV": [-111, 0, -147], "mean_distance_from_P_to_its_1_nearest_N_Å": [1.497, 1.499, 1.499], "mean_distance_from_an_empty_site_of_Si_to_its_neighbours_Å": [1.799, 1.802, 1.808]}}}, "run_times": ["HSE06 relaxation and search for lower states of the perfect supercell, in the DFT code (168 atoms): 25 s on one H200.", "HSE06 relaxation and search for lower states, in the DFT code (167 atoms): 21 s on one H200.", "HSE06 relaxations and searches for lower states under strain of the perfect supercell, in the DFT code, 3 runs (168 atoms): 36 to 72 s each on one H200.", "HSE06 relaxations and searches for lower states under strain of the perfect supercell, in the DFT code (168 atoms): 38 s on one H100.", "HSE06 relaxations and searches for lower states under strain, in the DFT code (167 atoms): 141 s on one H200.", "DD-r²SCAN relaxation and search for lower states of the perfect supercell, in the DFT code (168 atoms): 33 s on one H100.", "DD-r²SCAN relaxation and search for lower states, in the DFT code (167 atoms): 29 s on one H200.", "r²SCAN relaxation and search for lower states of the perfect supercell, in the DFT code (168 atoms): 95 s on 8 vCPUs (AMD EPYC).", "r²SCAN relaxation and search for lower states, in the DFT code (167 atoms): 97 s on 8 vCPUs (AMD EPYC)."]}